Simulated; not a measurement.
{"series": "Paramagnetic F on a site of a group-IV crystal, at the charge +2, with S = 1/2", "what_changes": "the host or the site, and with them perhaps the atom that holds the spin", "about": "These values are gathered from the members' own records, and the series may have further members that aren't given here. A pair of members is compared in the methods that have both. The methods disagree on it if two put it in opposite orders, each by more than any stated margin, and it's otherwise too close to tell if one is within that margin. Signs are counted likewise. A percentage is null where the mean size is within the margin. Agreement between methods doesn't show that they're right.", "quantities": [{"quantity": "the isotropic hyperfine coupling of ¹⁹F, in MHz", "methods_and_checks": ["These are calculated by DFT in VASP, in HSE06, a dielectric-dependent PBE0, r²SCAN and PBEsol, all at HSE06's static structure, with no spin–orbit coupling. Even in the hybrids, a small isotropic part can be off by tens of per cent or more for that reason, as each record's tests on radicals show. Each cell has one k-point. For the same spin density a coupling goes as 1/S. Against measured couplings, HSE06's median error in size was 7% for nuclei other than transition-metal guests' own, which passed our check, and 39% for those, which missed it: d³ and d⁵ ions were too small, and the d⁷ and d⁸ ions of Co, Ni and Cu too large."], "members": [{"member": "F_C(+2) in 3C-SiC", "note": "its own record has a further note; its spin is spread widely", "HSE06": 1089.0}, {"member": "F_C(+2) in 4H-SiC", "note": "on the quasi-cubic site of C; never the lowest charge", "HSE06": 1922.0, "DD-PBE0": 1901.0, "r²SCAN": 1861.0, "PBEsol": 1858.0}, {"member": "F_C(+2) in diamond", "HSE06": 3146.0, "DD-PBE0": 3102.0, "r²SCAN": 3034.0, "PBEsol": 2913.0}]}, {"quantity": "the net spin in the space that is nearer to the guest than to any other atom, in electrons", "methods_and_checks": ["These are calculated by DFT in VASP, in HSE06, a dielectric-dependent PBE0, r²SCAN and PBEsol, all at HSE06's static structure, with no spin–orbit coupling. Even in the hybrids, a small isotropic part can be off by tens of per cent or more for that reason, as each record's tests on radicals show. Each cell has one k-point. For the same spin density a coupling goes as 1/S. Against measured couplings, HSE06's median error in size was 7% for nuclei other than transition-metal guests' own, which passed our check, and 39% for those, which missed it: d³ and d⁵ ions were too small, and the d⁷ and d⁸ ions of Co, Ni and Cu too large."], "members": [{"member": "F_C(+2) in 3C-SiC", "note": "its own record has a further note; its spin is spread widely", "HSE06": 0.049}, {"member": "F_C(+2) in 4H-SiC", "note": "on the quasi-cubic site of C; never the lowest charge", "HSE06": 0.122, "DD-PBE0": 0.119, "r²SCAN": 0.119, "PBEsol": 0.113}, {"member": "F_C(+2) in diamond", "HSE06": 0.064, "DD-PBE0": 0.065, "r²SCAN": 0.071, "PBEsol": 0.064}]}]}